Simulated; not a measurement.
{"material": "amorphous Ge₉Sb₉Te₅₀.₈Se₃₁.₂", "family": "chalcogenide glasses", "design": {"Ge": 9, "As": 0, "Sb": 9, "Si": 0, "Ga": 0, "chalcogens": {"Te": 62, "Se": 38}}, "nominal_atomic_percent": {"Ge": 9, "Sb": 9, "Te": 50.84, "Se": 31.16}, "method": "One small cell of this glass, which a learned potential quenched from the melt. r²SCAN-D3 in the DFT code relaxed the atoms without spin, in a cell whose volume the potential had set, and HSE06 was run on the result. A gap lies between a cell's highest filled and lowest empty levels at Γ. The gap without tail states leaves about four orbitals per hundred atoms out of each band. The formation energy is from the elements' crystals, with no correction. The quench is many orders of magnitude faster than any real melt's, and the glass has no hydrogen or pores, so a deposited film may be denser or lighter. This composition may crystallise or unmix when it is really melted. In tests r²SCAN-D3 lowered the potential's resting cells by 20 to 75 meV/atom, so the potential's structures are approximate.", "check_against_measurements": "None of these values has been checked against measurements.", "atoms_in_the_cell": {"Ge": 7, "Sb": 8, "Se": 25, "Te": 41}, "shows_crystalline_order": false, "formation_energy_ev_per_atom": -0.023, "r2scan_gap_ev": 0.326, "r2scan_gap_without_tail_states_ev": 1.093, "hse06_gap_ev": 0.479, "hse06_gap_without_tail_states_ev": 1.457, "relaxation": {"converged": true, "steps": 19, "energy_change_ev": -2.957, "largest_force_left_ev_per_angstrom": 0.043}, "structure_from_the_learned_potential": {"cubic_cell_side_angstrom": 14.052, "positions_angstrom": {"Ge": [[13.88, 2.756, 11.113], [9.403, 1.221, 1.871], [9.432, 10.064, 12.618], [11.386, 5.244, 11.551], [8.786, 4.012, 13.553], [2.84, 4.207, 12.254], [3.242, 10.661, 10.938]], "Sb": [[3.323, 12.11, 7.662], [3.115, 0.574, 4.402], [12.21, 8.115, 0.276], [6.573, 11.536, 10.438], [8.043, 4.278, 10.501], [6.3, 0.631, 7.28], [11.654, 12.451, 13.977], [12.276, 8.61, 4.216]], "Se": [[0.642, 3.779, 13.122], [11.137, 4.667, 13.837], [2.943, 6.541, 11.885], [3.318, 12.891, 10.164], [5.326, 4.278, 7.546], [11.507, 0.147, 1.964], [11.608, 3.158, 10.443], [13.247, 6.656, 11.107], [11.792, 9.818, 12.269], [5.025, 9.495, 9.946], [9.053, 12.187, 13.587], [1.22, 8.556, 6.08], [6.376, 12.123, 7.48], [11.252, 9.734, 2.075], [3.479, 10.844, 13.295], [8.781, 1.568, 13.661], [1.364, 9.346, 10.331], [8.739, 0.377, 10.346], [3.58, 0.674, 7.151], [11.688, 13.909, 11.797], [3.349, 2.84, 10.35], [0.592, 12.279, 7.501], [9.514, 6.461, 10.8], [8.594, 9.879, 10.402], [5.031, 2.274, 3.892]], "Te": [[0.982, 12.487, 1.29], [6.342, 1.298, 10.109], [4.652, 12.361, 3.696], [9.79, 0.663, 7.946], [1.218, 3.639, 5.177], [5.315, 9.125, 2.163], [9.69, 3.427, 3.255], [9.39, 3.988, 7.888], [13.814, 11.222, 9.638], [11.815, 1.386, 5.417], [7.747, 4.761, 1.878], [13.05, 6.551, 8.528], [5.843, 5.787, 9.598], [12.576, 3.662, 6.746], [10.272, 11.956, 7.64], [0.387, 12.108, 3.982], [3.105, 7.17, 7.064], [5.389, 8.614, 6.416], [2.525, 10.398, 4.524], [6.75, 7.18, 12.585], [9.156, 8.264, 7.134], [0.141, 0.207, 11.595], [8.589, 8.273, 0.304], [7.475, 14.003, 3.196], [9.958, 7.064, 4.799], [13.704, 2.176, 3.394], [7.373, 4.648, 6.087], [8.352, 11.429, 3.709], [5.979, 11.528, 13.367], [4.357, 0.831, 13.869], [5.969, 7.254, 4.054], [4.774, 3.546, 13.899], [1.622, 6.822, 2.007], [10.794, 11.873, 4.944], [0.845, 9.053, 0.544], [11.7, 8.966, 8.063], [4.423, 7.154, 0.07], [3.458, 4.293, 3.479], [1.249, 3.585, 9.076], [13.12, 6.173, 2.946], [1.992, 1.054, 1.325]]}}, "structure_relaxed_by_dft": {"cubic_cell_side_angstrom": 14.052, "positions_angstrom": {"Ge": [[0.012, 2.634, 10.949], [9.217, 1.218, 2.122], [9.413, 10.073, 12.68], [11.592, 5.154, 11.555], [8.828, 4.042, 13.479], [3.046, 4.233, 12.116], [3.186, 10.548, 10.894]], "Sb": [[3.326, 12.198, 7.77], [2.867, 0.56, 4.61], [11.994, 7.961, 0.517], [6.583, 11.61, 10.442], [8.385, 4.08, 10.244], [6.472, 0.52, 7.342], [11.59, 12.467, 0.083], [12.048, 9.114, 4.447]], "Se": [[0.836, 3.762, 12.914], [11.269, 4.614, 13.838], [3.287, 6.583, 11.724], [3.319, 12.832, 10.309], [5.366, 4.193, 7.565], [11.354, 0.172, 2.145], [11.756, 3.055, 10.461], [13.509, 6.508, 11.062], [11.752, 9.7, 12.443], [5.114, 9.476, 10.084], [8.984, 12.209, 13.62], [1.665, 9.482, 6.278], [6.46, 12.002, 7.73], [11.233, 9.926, 2.049], [3.156, 10.65, 13.301], [8.567, 1.62, 13.937], [1.384, 9.356, 9.894], [8.89, 0.429, 10.278], [3.699, 0.693, 7.324], [11.698, 13.946, 11.984], [3.511, 2.893, 10.27], [0.597, 12.537, 7.385], [9.753, 6.315, 10.606], [8.625, 9.926, 10.457], [4.834, 2.206, 4.155]], "Te": [[0.751, 12.893, 0.998], [6.444, 1.352, 10.085], [4.444, 12.294, 3.999], [9.732, 0.576, 7.848], [1.274, 3.949, 4.972], [5.479, 9.516, 2.124], [9.658, 3.533, 3.368], [9.397, 3.715, 7.479], [13.697, 11.136, 9.302], [12.355, 1.389, 5.398], [7.846, 4.847, 1.827], [13.4, 6.556, 8.529], [6.309, 5.766, 9.296], [12.897, 3.584, 7.02], [10.162, 11.64, 7.822], [0.215, 12.163, 3.603], [2.945, 7.302, 6.624], [5.484, 8.262, 6.253], [2.367, 10.331, 3.839], [6.76, 7.02, 12.812], [9.245, 7.548, 7.268], [0.107, 0.024, 11.376], [8.605, 8.216, 0.364], [7.398, 13.97, 3.646], [9.452, 8.019, 4.517], [13.564, 2.637, 3.21], [7.263, 4.058, 5.762], [8.349, 11.361, 3.874], [5.415, 11.67, 13.751], [4.538, 0.972, 0.18], [5.924, 7.227, 3.765], [4.928, 3.675, 13.834], [1.126, 6.615, 2.746], [10.685, 12.069, 5.171], [0.828, 8.351, 0.56], [11.678, 8.761, 8.022], [4.236, 7.496, 14.029], [3.326, 3.954, 2.945], [1.27, 3.167, 8.713], [12.478, 6.442, 3.421], [2.047, 1.381, 1.616]]}}, "run_times": ["a learned potential's quench at 0.5 K/ps in LAMMPS, 4 melts to a run, 4 runs (398 to 401 atoms): 5,996 to 6,109 s each on 4 vCPUs (AMD EPYC).", "a learned potential's quench of 6 small cells in LAMMPS (81 atoms): 215 s on 4 vCPUs (AMD EPYC).", "r²SCAN-D3 relaxation, 6 runs (78 to 81 atoms): 276 to 1,101 s each on 16 vCPUs (AMD EPYC).", "r²SCAN-D3 single point, 6 runs (78 to 81 atoms): 10 to 29 s each on 16 vCPUs (AMD EPYC, Intel Xeon).", "HSE06 single point, 6 runs (78 to 81 atoms): 33 to 75 s each on 16 vCPUs (AMD EPYC, Intel Xeon)."]}